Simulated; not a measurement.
{"formula": "LaCe3O4Br4", "space_group": "Amm2", "property": "band gap", "method": {"name": "HSE06, without phonons or spin–orbit coupling", "program": "dft", "known_error": "We have no test on such magnets, and in our tests on 44 magnetic insulators of 3d metals HSE06 missed the measured gap by 0.7 eV on average."}, "notes": ["The least direct gap is taken within one spin.", "Coordinates of k are in the reciprocal axes of the conventional cell.", "The remaining notes are on the crystal's structure and ground state.", "r²SCAN leaves the 4f electron of trivalent Ce at the Fermi level, which can make an insulator a metal. A partly filled 4f shell has several states in r²SCAN, and a calculation can end in one that is up to 0.1 eV per atom above the lowest.", "r²SCAN+rVV10 can choose the wrong magnetic order, or give one to a crystal that really has none."], "caution": "The crystal's structure or ground state is in some doubt; see the notes after the results.", "structure": {"cell": {"a": 4.099, "b": 8.223, "c": 14.813}, "sites": [["La", "2a", 0, 0, 0], ["Ce", "2a", 0, 0, 0.4961], ["Ce", "4e", 0.5, 0.2492, 0.8378], ["O", "2b", 0.5, 0, 0.4156], ["O", "2b", 0.5, 0, 0.9172], ["O", "4d", 0, 0.2489, 0.418], ["Br", "2a", 0, 0, 0.2365], ["Br", "2a", 0, 0, 0.7379], ["Br", "4e", 0.5, 0.2465, 0.5983]], "relaxed_in": "r²SCAN+rVV10", "starting_structure": "a guess, made by putting other elements into another crystal's structure, and relaxing or resizing it with learned potentials"}, "values": {"band_gap_eV": 3.3, "gap_type": "indirect, but nearly direct", "valence_top_at": "zone-boundary point k = (0, 0, 1)", "conduction_bottom_at": "Γ", "least_direct_gap_eV": 3.31, "least_direct_gap_at": "Γ"}, "ground_state": {"method": "r²SCAN+rVV10", "program": "dft", "energy_above_hull_meV_per_atom": 0, "band_gap_eV": 0.58, "magnetic_order": "ferromagnetic", "kind_of_order_is_decided_in_this_method": false}, "notes_on_the_results": {"notes": ["Both edges belong to the majority spin.", "The remaining notes are on the crystal's structure and ground state.", "The crystal's strongest bonds, judged by their lengths, formed layers before its relaxation, and now form a three-dimensional network.", "The magnetic order is undecided, since the lowest states are too close to rank with confidence."]}, "run_times": {"this_property": ["HSE06 single point with band energies (12 atoms, 32 k-points, bands at 3 k-points, spin-polarised): 7.3 min on 16 vCPUs (Intel Xeon)."]}}